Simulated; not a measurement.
{"material": "Pnma SrRuO₃(010) on P-4m2 InGaP₂(001) [zincblende (100)]", "family": "metals on semiconductors and insulators", "design": {"substrate": "InGaP2", "film": "SrRuO3", "fit": 1}, "method": "One abrupt interface between two stoichiometric slabs in vacuum, at 0 K, with the film strained to the substrate. Indices are on the axes of each space group's standard setting. Each crystal was relaxed beforehand in r²SCAN+rVV10 in VASP. The learned potential PET-MAD ranked its faces and endings, and with D3 chose the arrangement, and but for magnetic metals and some other magnets set the film's thinning and inner displacements and each slab's far face, which DFT holds as they are. r²SCAN+rVV10 in our DFT code (PAW, 480 eV, dipole correction) relaxed up to 6 Å on each side of the interface, and the same atoms of each slab alone, for up to three pairs of endings. The values are those of the pair with the highest work of separation less the cost of its two cuts, which is the potential's less what the bare slabs gain in DFT. Band edges are those of the unstrained bulk crystals in HSE06, plus any spin–orbit shift from r²SCAN in VASP, lined up by the atoms' potentials in each slab's middle, and followed to the interface along any field there.", "check_against_measurements": {"summary": "The barriers were compared with published measurements on 249 pairs, whatever face was measured and with a pair's two barriers related by its measured gap, and were 0.45 eV off for electrons and 0.53 for holes (root mean square), with the largest misses on wide gaps. Their differences between two substrates under one metal beat predicting none, though for electrons only narrowly without the gaps of over 5 eV, but those between two metals on one substrate didn't: they were 0.44 eV off against 0.38, though 70% of those measured at 0.2 eV or more had the right sign. The works were compared with those of 62 pairs, mostly from liquid drops on ceramics or glass and then raised by 28% (the median by which the solid metals' calculated surface energies exceed their liquids' measured surface tensions), and were 0.76 J/m² too high on average, most of all on nitrides, SiC and diamond, and their differences were worse than predicting none (1.04 against 0.54 J/m²). The dipole is unchecked. Where two metals' barriers were calculated to differ by 0.65 eV or more, the measured difference was typically a third of that, so a ranking of metals is the calculation's, and may not hold in real contacts. The 25 electron barriers that were calculated at 0.6 eV or less, with 1.5 eV or more for holes, were 0.5 eV too low on average. About a fifth of the library was added after this comparison: most of its magnets, ordered alloys and semimetals, every crystal of over 24 atoms, and those with Pr, Nd or a noble gas. Eleven electron barriers with those metals, seven of them Cr's, were then 0.77 eV off, or 0.43 without Cr on BN, which was 2.2 eV too low. Three more were stopped unfinished.", "properties": {"electron barrier": {"bar": "missed, with an error in a change of substrate of 0.63 eV, against a bar of 0.40 and 1.31 for predicting no change", "least_change_taken_as_resolved": "0.65 eV"}, "hole barrier": {"bar": "missed, with an error in a change of substrate of 0.80 eV, against a bar of 0.40 and 1.71 for predicting no change", "least_change_taken_as_resolved": "0.8 eV"}}, "failed": {"a barrier's change between two metals on one substrate": "an error of 0.44 eV, against a bar of 0.40 and 0.38 for predicting no change", "work of separation": "an error in a change of 1.04 J/m², against a bar of 0.45 and 0.54 for predicting no change"}}, "warnings": ["Under this face, InGaP₂'s ordered cell has planes with unlike shares of In and Ga, where a random alloy's are alike. So its bare levels and the values belong to this ordering and ending, and needn't be the alloy's.", "InGaP₂ is a small ordered cell, which stands for a crystal whose mixed atoms are usually disordered. Its gap and band edges may differ from a random one's by a few tenths of an eV.", "Nothing tests how far the two crystals would react in time, or whether this interface could be grown. Other faces, endings or oxygen contents can give very different values."], "caution": "Some of these results are doubtful; see the notes after them.", "substrate": {"formula": "InGaP2", "space_group": "P-4m2", "lattice_lengths_A": [3.985, 3.985, 5.709], "face": "(001)", "cells_in_the_ending": 2, "outer_planes_before_relaxing": "Ga, P₂ at 1.3 Å, In₂ at 2.9 Å", "on_the_relaxed_bare_face": "each element's outermost atom lies at a depth of 0.0 Å for Ga, 0.1 Å for P and 1.7 Å for In", "hse06_gap_eV": 1.78, "r2scan_rvv10_gap_without_spin_orbit_coupling_eV": 1.39, "spin_orbit_coupling_included": true, "bare_ionisation_energy_eV": 5.34, "bare_electron_affinity_eV": 3.55}, "film": {"formula": "SrRuO3", "space_group": "Pnma", "lattice_lengths_A": [5.531, 7.848, 5.568], "face": "(010)", "cells_in_the_ending": 1, "outer_planes_before_relaxing": "Ru₂O₂, O₂ at 0.5 Å, Sr₂O₂ at 2.2 Å", "on_the_relaxed_bare_face": "each element's outermost atom lies at a depth of 0.0 Å for O, 0.3 Å for Ru and 2.0 Å for Sr", "note": "The lattice lengths are the unstrained crystal's, and the bare levels the strained film's.", "bare_work_function_eV": 4.89}, "fit": "1 cell of SrRuO₃(010) on 2 of InGaP₂(001), with [001] along [110], in 31.8 Å² and 62 atoms; the film is strained by +1.9% and +1.2% in the plane and −1.7% along its normal", "values": {"electron_barrier_eV": 0.77, "hole_barrier_eV": 1.01, "work_of_separation_J_per_m2": 2.04, "shortest_distance_across_A": 1.83, "interface_dipole_eV": 0.56}, "standard_errors": {"work_of_separation_J_per_m2": 0.03, "electron_barrier_eV": 0.17, "hole_barrier_eV": 0.17, "interface_dipole_eV": 0.05, "shortest_distance_across_A": 0.17}, "definitions": {"electron_barrier_eV": "The substrate's conduction edge less the Fermi level.", "hole_barrier_eV": "The Fermi level less the substrate's valence edge.", "work_of_separation_J_per_m2": "The energy to part the interface into two relaxed slabs, with the film still strained.", "shortest_distance_across_A": "The shortest distance between an atom of the substrate and one of the film.", "interface_dipole_eV": "How far joining raises the film's levels against the substrate's, from where a common vacuum level puts them.", "standard_errors": "Rough allowances for tied endings, a field in a slab, charge in r²SCAN's bands or a semimetal's gap on the k-mesh. They aren't statistical, and leave out the method's own error."}, "search": ["the learned potential PET-MAD, with D3's dispersion, relaxed 32 placings of 4 pairs of endings, and has a work of separation of 1.90 J/m² for this one", "InGaP₂(001) is made neutral by a partly filled outer plane, and ends, before relaxing and in 2 cells of its face, in Ga, P₂ at 1.3 Å, In₂ at 2.9 Å", "SrRuO₃ ends, before relaxing and in one cell of its face, in Ru₂O₂, O₂ at 0.5 Å, Sr₂O₂ at 2.2 Å", "InGaP₂'s indices are on its ordered cell's axes, and its (001) is the (100) face of its parent zincblende", "in the search, ferromagnetic SrRuO₃ kept its bulk's structure throughout"], "other_endings": ["in the same DFT with InGaP₂ ending in In, P₂ at 1.5 Å, Ga₂ at 2.9 Å, which ranks 0.02 J/m² behind: electron barrier 1.11 eV, hole barrier 0.67 eV, dipole +0.66 eV and work of separation 2.09 J/m², with a bare ionisation energy of 4.90 eV for InGaP₂ and O–In nearest across (its joined cell's furthest atom, of In, moved 2.66 Å; less sure, for a rearranged joined cell)", "in the same DFT with SrRuO₃ ending in Sr₂O₂, Ru₂O₂ at 1.8 Å, O₂ at 2.2 Å, which ranks 0.82 J/m² behind: electron barrier 1.34 eV, hole barrier 0.44 eV, dipole −2.65 eV and work of separation 1.15 J/m², with a bare work function of 2.24 eV for SrRuO₃ and O–Ga nearest across (its joined cell's furthest atom, of Ga, moved 0.66 Å)", "another pair of endings ties with the first, in this ranking or in the potential's alone, so its values could have come first"], "bonding": "shortest distance across 1.83 Å (O–Ga, the film's atom first); contacts within 1.17 times their covalent radii and 0.7 Å of both atoms' shortest: O–Ga 3.1 per nm² at 1.83 Å, Ru–P 6.3 per nm² at 2.44 Å", "structure": {"cell_A": [[3.985, 3.985, 0.0], [-3.985, 3.985, 0.0], [0.0, 0.0, 46.08]], "symbols": "Ga P P In In P P Ga Ga P P In In P P Ga Ga P P In In P P Ga Ga P P In In P P Ga Sr Sr O O O O Ru Ru O O Sr Sr O O O O Ru Ru O O Sr Sr O O O O Ru Ru O O", "substrate_atoms": 32, "positions_from_the_learned_potential_A": [[-1.99, 5.98, 6.78], [1.99, 4.18, 6.87], [-1.99, 3.79, 6.87], [-0.0, 7.97, 8.51], [-0.0, 3.98, 8.51], [0.0, 5.97, 10.07], [-0.0, 1.99, 10.07], [1.99, 1.99, 11.36], [-1.99, 1.99, 11.36], [1.99, 3.98, 12.67], [-1.99, 3.98, 12.67], [0.0, 0.0, 14.22], [0.0, 3.98, 14.22], [0.0, 5.98, 15.77], [0.0, 1.99, 15.77], [1.99, 1.99, 17.07], [-1.99, 1.99, 17.07], [1.99, 3.98, 18.38], [-1.99, 3.98, 18.38], [0.0, 0.0, 19.93], [0.0, 3.98, 19.93], [0.0, 5.98, 21.48], [0.0, 1.99, 21.48], [1.99, 1.99, 22.78], [-1.99, 1.99, 22.78], [2.02, 3.99, 24.08], [-2.01, 3.97, 24.08], [-3.97, 3.98, 25.69], [-0.0, 3.98, 25.59], [-0.23, 5.93, 27.18], [0.23, 2.04, 27.18], [1.99, 5.89, 27.57], [1.91, 4.07, 39.3], [-2.05, 4.09, 39.3], [0.25, 6.19, 39.3], [-0.19, 1.76, 39.3], [-0.22, 3.99, 37.59], [2.01, 2.23, 37.59], [0.02, 2.0, 37.37], [0.02, 5.98, 37.37], [-3.74, 3.99, 37.15], [2.01, 5.75, 37.15], [2.11, 3.92, 35.44], [-1.9, 3.89, 35.44], [-0.22, 5.78, 35.44], [0.22, 2.23, 35.44], [2.01, 5.75, 33.73], [-3.74, 3.99, 33.73], [0.02, 5.98, 33.51], [0.02, 2.0, 33.51], [2.01, 2.23, 33.29], [-0.22, 3.99, 33.29], [1.91, 4.07, 31.58], [-2.05, 4.09, 31.58], [0.25, 6.19, 31.58], [-0.19, 1.76, 31.58], [-0.22, 3.99, 29.88], [2.01, 2.23, 29.88], [0.02, 2.0, 29.65], [0.02, 5.98, 29.65], [-3.74, 3.99, 29.43], [2.01, 5.75, 29.43]], "relaxed_positions_A": [[-1.99, 5.98, 6.78], [1.99, 4.18, 6.87], [-1.99, 3.79, 6.87], [-0.0, 7.97, 8.51], [-0.0, 3.98, 8.51], [0.0, 5.97, 10.07], [-0.0, 1.99, 10.07], [1.99, 1.99, 11.36], [-1.99, 1.99, 11.36], [1.99, 3.98, 12.67], [-1.99, 3.98, 12.67], [0.0, 0.0, 14.22], [0.0, 3.98, 14.22], [0.0, 5.98, 15.77], [0.0, 1.99, 15.77], [1.99, 1.99, 17.07], [-1.99, 1.99, 17.07], [1.99, 3.98, 18.38], [-1.99, 3.98, 18.38], [0.0, 0.0, 19.93], [0.0, 3.98, 19.93], [0.0, 5.98, 21.48], [0.0, 1.99, 21.48], [1.99, 1.99, 22.78], [-1.99, 1.99, 22.78], [2.0, 4.0, 24.09], [-2.0, 3.97, 24.08], [-3.98, 3.99, 25.67], [-0.01, 3.99, 25.63], [-0.24, 5.96, 27.19], [0.23, 2.02, 27.19], [1.99, 5.93, 27.62], [1.91, 4.06, 39.32], [-2.05, 4.08, 39.32], [0.25, 6.18, 39.32], [-0.19, 1.76, 39.32], [-0.22, 3.98, 37.61], [2.01, 2.22, 37.61], [0.02, 1.99, 37.39], [0.02, 5.98, 37.39], [-3.74, 3.98, 37.17], [2.01, 5.74, 37.17], [2.11, 3.91, 35.46], [-1.9, 3.88, 35.46], [-0.22, 5.77, 35.46], [0.22, 2.23, 35.46], [2.01, 5.78, 33.79], [-3.77, 3.98, 33.76], [0.02, 5.96, 33.52], [0.03, 1.99, 33.52], [2.01, 2.19, 33.27], [-0.19, 3.98, 33.33], [1.92, 4.08, 31.52], [-2.02, 4.01, 31.54], [0.32, 6.12, 31.62], [-0.26, 1.81, 31.62], [-0.13, 3.99, 29.86], [2.0, 2.15, 29.9], [0.11, 1.98, 29.62], [-0.09, 5.99, 29.63], [-3.8, 3.98, 29.62], [2.01, 5.79, 29.44]], "largest_force_eV_per_A": 0.075}, "notes_on_the_results": {"known_limit": "Against measurements of liquid metals on crystals with a gap, this method's works of separation did worse than predicting no change. They are those of ideal, clean faces, and can be many times the measured ones, above all on diamond, SiC and nitrides. ", "warnings": ["InGaP₂'s bare levels, and so the dipole, are those of its partly filled plane, and may be far from a real surface's. So may the line-up, where the crystals hardly bond."]}, "run_times": ["structure search with the learned potential PET-MAD and D3 (62 atoms): 175 s on 16 vCPUs (AMD EPYC).", "r²SCAN+rVV10 potentials and edges of a bulk crystal in our DFT code (4 atoms): 5 s on 16 vCPUs (AMD EPYC).", "HSE06 band edges of a bulk crystal in our DFT code (4 atoms): 8 s on 16 vCPUs (AMD EPYC).", "r²SCAN+rVV10 relaxation of a slab in our DFT code, 7 runs (30 to 62 atoms): 28 to 573 s each on 16 vCPUs (AMD EPYC).", "r²SCAN+rVV10 single point of a slab in our DFT code, 7 runs (30 to 62 atoms): 29 to 401 s each on 16 vCPUs (AMD EPYC, Intel Xeon)."]}